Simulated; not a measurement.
{"series": "Adsorption of the hydrides of Si, P, S and Cl on α-quartz SiO₂(0001) with 9.7 F per nm², beyond DFT", "what_changes": "the element", "about": "These values are gathered from the members' own records, and the series may have further members that aren't given here. A pair of members is compared in the methods that have both. The methods disagree on it if two put it in opposite orders, each by more than any stated margin, and it's otherwise too close to tell if one is within that margin. Signs are counted likewise. A percentage is null where the mean size is within the margin. Agreement between methods doesn't show that they're right.", "quantities": [{"quantity": "adsorption energy, in eV", "methods_and_checks": ["Plane-wave PAW DFT, with one adsorbate in a periodic slab's cell. A learned potential proposed the poses, r²SCAN+rVV10 relaxed the best, and the other functionals took its lowest structure, which they relaxed again on metals and left as it was elsewhere, so another form may be lower in them. Each value is for the lowest structure found in which the adsorbate stays whole, counted from the clean slab and the free adsorbate, and is negative for binding. A member that reacted in every start, or in effect in its lowest structure, is missing. Reactions weren't searched for and no barrier was calculated, so a member with no remark on a lower product may be only metastable too. Members can also differ in their cell, as each one's coverage shows, and unlike surfaces in their slab's thickness and in how fully they're ended. The methods beyond DFT are single points on r²SCAN+rVV10's structures. The RPA takes the whole slab and PBEsol's orbitals, and rSE adds renormalised single excitations. A CCSD(T)-corrected value is RPA+rSE's on the slab, or failing that r²SCAN+rVV10's, plus CCSD(T)'s difference from it on a capped cluster."], "members": [{"member": "SiH4", "note": "0.7 per nm²; no bond to the surface; in r²SCAN+rVV10 its class is unchecked against measurements; in CCSD(T) its class is unchecked against measurements", "CCSD(T)-corrected": -0.14, "RPA+rSE": -0.15, "RPA": -0.1, "r²SCAN+rVV10": -0.17, "rev-vdW-DF2": -0.14, "RPBE-D3": -0.14, "HSE06-D3": -0.19, "ωB97M-V": -0.18}, {"member": "H2S", "note": "0.7 per nm²; no bond to the surface; in r²SCAN+rVV10 its class is unchecked against measurements; in CCSD(T) its class is unchecked against measurements", "CCSD(T)-corrected": -0.18, "RPA+rSE": -0.19, "RPA": -0.13, "r²SCAN+rVV10": -0.23, "rev-vdW-DF2": -0.17, "RPBE-D3": -0.17, "HSE06-D3": -0.22, "ωB97M-V": -0.22}, {"member": "HCl", "note": "0.7 per nm²; hydrogen-bonded; in r²SCAN+rVV10 its class is unchecked against measurements; in CCSD(T) its class is unchecked against measurements", "CCSD(T)-corrected": -0.17, "RPA+rSE": -0.18, "RPA": -0.13, "r²SCAN+rVV10": -0.22, "rev-vdW-DF2": -0.16, "RPBE-D3": -0.16, "HSE06-D3": -0.2, "ωB97M-V": -0.2}], "agreement": {"margin": 0.05, "all methods": {"on_each_member's_sign": {"agree": 3, "disagree": 0}, "on_each_pair's_order": {"agree": 0, "disagree": 0, "too_close_to_tell": 3}}, "RPA+rSE against CCSD(T)-corrected": {"on_each_member's_sign": {"agree": 3, "disagree": 0}, "on_each_pair's_order": {"agree": 0, "disagree": 0, "too_close_to_tell": 3}, "mean_difference": -0.01, "mean_absolute_difference_as_percent_of_the_mean_size": 6.1, "mean_absolute_difference_in_changes_between_members_as_percent_of_their_mean_size": null}, "RPA against CCSD(T)-corrected": {"on_each_member's_sign": {"agree": 3, "disagree": 0}, "on_each_pair's_order": {"agree": 0, "disagree": 0, "too_close_to_tell": 3}, "mean_difference": 0.0433, "mean_absolute_difference_as_percent_of_the_mean_size": 26.5, "mean_absolute_difference_in_changes_between_members_as_percent_of_their_mean_size": null}, "r²SCAN+rVV10 against CCSD(T)-corrected": {"on_each_member's_sign": {"agree": 3, "disagree": 0}, "on_each_pair's_order": {"agree": 0, "disagree": 0, "too_close_to_tell": 3}, "mean_difference": -0.0433, "mean_absolute_difference_as_percent_of_the_mean_size": 26.5, "mean_absolute_difference_in_changes_between_members_as_percent_of_their_mean_size": null}, "rev-vdW-DF2 against CCSD(T)-corrected": {"on_each_member's_sign": {"agree": 3, "disagree": 0}, "on_each_pair's_order": {"agree": 0, "disagree": 0, "too_close_to_tell": 3}, "mean_difference": 0.00667, "mean_absolute_difference_as_percent_of_the_mean_size": 4.1, "mean_absolute_difference_in_changes_between_members_as_percent_of_their_mean_size": null}, "RPBE-D3 against CCSD(T)-corrected": {"on_each_member's_sign": {"agree": 3, "disagree": 0}, "on_each_pair's_order": {"agree": 0, "disagree": 0, "too_close_to_tell": 3}, "mean_difference": 0.00667, "mean_absolute_difference_as_percent_of_the_mean_size": 4.1, "mean_absolute_difference_in_changes_between_members_as_percent_of_their_mean_size": null}, "HSE06-D3 against CCSD(T)-corrected": {"on_each_member's_sign": {"agree": 3, "disagree": 0}, "on_each_pair's_order": {"agree": 0, "disagree": 0, "too_close_to_tell": 3}, "mean_difference": -0.04, "mean_absolute_difference_as_percent_of_the_mean_size": 24.5, "mean_absolute_difference_in_changes_between_members_as_percent_of_their_mean_size": null}, "ωB97M-V against CCSD(T)-corrected": {"on_each_member's_sign": {"agree": 3, "disagree": 0}, "on_each_pair's_order": {"agree": 0, "disagree": 0, "too_close_to_tell": 3}, "mean_difference": -0.0367, "mean_absolute_difference_as_percent_of_the_mean_size": 22.4, "mean_absolute_difference_in_changes_between_members_as_percent_of_their_mean_size": null}}}]}